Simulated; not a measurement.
{"material": "Fm-3m Li₂Se(111) on R-3m Bi₂Te₃(0001)", "family": "junctions of semiconductors and insulators", "design": {"substrate": "Bi2Te3", "film": "Li2Se", "fit": 1}, "method": "One abrupt interface between two stoichiometric slabs in vacuum, at 0 K, with the film strained to the substrate. Indices are on the axes of each space group's standard setting. Each crystal was relaxed beforehand in r²SCAN+rVV10 in VASP. The learned potential PET-MAD ranked its faces and endings, and with D3 chose the arrangement, and but for magnetic metals and some other magnets set the film's thinning and inner displacements and each slab's far face, which DFT holds as they are. r²SCAN+rVV10 in our DFT code (PAW, 480 eV, dipole correction) relaxed up to 6 Å on each side of the interface, and the same atoms of each slab alone, for up to three pairs of endings. The values are those of the pair with the highest work of separation less the cost of its two cuts, which is the potential's less what the bare slabs gain in DFT. Band edges are those of the unstrained bulk crystals in HSE06, plus any spin–orbit shift, lined up by the atoms' potentials in each slab's middle, and followed to the interface along any field there. The spin–orbit shifts of Bi₂Te₃ are HSE06's own, on that build. They're how far the whole zone's edges move, against the mean potential, when the coupling is turned on. The spin–orbit shifts of Li₂Se are from r²SCAN in VASP.", "check_against_measurements": {"summary": "The valence offsets were compared with published measurements on 103 pairs, whatever face was measured, and the conduction offsets on 40, many of them derived from measured gaps. They were 0.91 and 0.93 eV off (root mean square). Half of the valence offsets were within 0.38 eV, but 19 missed by over 1 eV, and the worst by 3.9 eV. Sorted afterwards, those with a face that is said to be made neutral by a partly filled plane, or with a warning of a field, did no better than predicting no change, and those with a gap of over 6 eV were about 1.2 eV off. The work and the dipole are unchecked. About a fifth of the library was added after this comparison: most of its magnets, ordered alloys and semimetals, every crystal of over 24 atoms, and those with Pr, Nd or a noble gas.", "properties": {"valence offset": {"bar": "missed, with a mean error in a change of 0.92 eV, against a bar of 0.35 and 1.76 for predicting no change", "least_change_taken_as_resolved": "0.95 eV"}, "conduction offset": {"bar": "missed, with a mean error in a change of 0.70 eV, against a bar of 0.35 and 1.42 for predicting no change", "least_change_taken_as_resolved": "0.95 eV"}}}, "known_limit": "Our DFT code often warns that a k-mesh, which is shifted off Γ, lacks the crystal's symmetry. For 107 bulk crystals with that warning, the HSE06 gaps were within 0.1 eV of VASP's. Its effect on the slabs is untested.", "warnings": ["Nothing tests how far the two crystals would react in time, or whether this interface could be grown. Other faces, endings or oxygen contents can give very different values."], "caution": "Some of these results are doubtful; see the notes after them.", "substrate": {"formula": "Bi2Te3", "space_group": "R-3m", "lattice_lengths_A": [4.393, 4.393, 31.582], "face": "(0001)", "cells_in_the_ending": 1, "outer_planes_before_relaxing": "Te, Bi at 1.7 Å", "on_the_relaxed_bare_face": "each element's outermost atom lies at a depth of 0.0 Å for Te and 1.7 Å for Bi", "hse06_gap_eV": 0.08, "r2scan_rvv10_gap_without_spin_orbit_coupling_eV": 0.72, "spin_orbit_coupling_included": true, "bare_ionisation_energy_eV": 5.29, "bare_electron_affinity_eV": 5.21}, "film": {"formula": "Li2Se", "space_group": "Fm-3m", "lattice_lengths_A": [5.954, 5.954, 5.954], "face": "(111)", "cells_in_the_ending": 1, "outer_planes_before_relaxing": "Li, Se at 0.9 Å, Li at 1.7 Å", "on_the_relaxed_bare_face": "each element's outermost atom lies at a depth of 0.0 Å for Li and 0.6 Å for Se", "note": "The lattice lengths are the unstrained crystal's, and the bare levels the strained film's.", "hse06_gap_eV": 3.68, "r2scan_rvv10_gap_without_spin_orbit_coupling_eV": 3.4, "spin_orbit_coupling_included": true, "bare_ionisation_energy_eV": 5.23, "bare_electron_affinity_eV": 1.55}, "fit": "1 cell of Li₂Se(111) on 1 of Bi₂Te₃(0001), with [01-1] along [1-210], in 16.7 Å² and 33 atoms; the film is strained by +4.3% and +4.3% in the plane and −1.6% along its normal", "values": {"valence_offset_eV": -0.03, "conduction_offset_eV": 3.56, "work_of_separation_J_per_m2": 0.29, "shortest_distance_across_A": 2.91, "interface_dipole_eV": -0.1, "alignment": "between types I and II, as the two valence edges are nearly level"}, "standard_errors": {}, "definitions": {"valence_offset_eV": "The film's valence edge less the substrate's.", "conduction_offset_eV": "The film's conduction edge less the substrate's.", "work_of_separation_J_per_m2": "The energy to part the interface into two relaxed slabs, with the film still strained.", "shortest_distance_across_A": "The shortest distance between an atom of the substrate and one of the film.", "interface_dipole_eV": "How far joining raises the film's levels against the substrate's, from where a common vacuum level puts them."}, "search": ["the learned potential PET-MAD, with D3's dispersion, relaxed 32 placings, and has a work of separation of 0.43 J/m² for this one", "Bi₂Te₃ ends, before relaxing and in one cell of its face, in Te, Bi at 1.7 Å", "Li₂Se ends, before relaxing and in one cell of its face, in Li, Se at 0.9 Å, Li at 1.7 Å"], "other_endings": [], "bonding": "shortest distance across 2.91 Å (Li–Te, the film's atom first); contacts within 1.17 times their covalent radii and 0.7 Å of both atoms' shortest: Li–Te 6.0 per nm² at 2.91 Å", "structure": {"cell_A": [[4.393, 0.0, 0.0], [-2.197, 3.805, 0.0], [0.0, 0.0, 64.0]], "symbols": "Te Bi Te Bi Te Te Bi Te Bi Te Te Bi Te Bi Te Li Se Li Li Se Li Li Se Li Li Se Li Li Se Li Li Se Li", "substrate_atoms": 15, "positions_from_the_learned_potential_A": [[0.01, 0.0, 7.22], [2.2, 1.27, 8.93], [0.0, 2.54, 10.99], [0.0, 0.0, 13.03], [2.2, 1.27, 14.75], [0.0, 2.54, 17.76], [2.2, 3.8, 19.48], [2.2, 1.27, 21.52], [0.0, 2.54, 23.55], [2.2, 3.8, 25.27], [2.2, 1.27, 28.29], [-0.0, 2.54, 30.01], [2.19, 3.8, 32.06], [2.19, 1.26, 34.1], [-0.0, 2.54, 35.79], [-0.0, 0.03, 56.78], [-0.0, 2.56, 56.2], [2.19, 1.3, 55.35], [-0.0, 2.56, 53.64], [2.19, 1.29, 52.81], [-0.0, 0.03, 52.0], [2.19, 1.29, 50.26], [-0.0, 0.03, 49.44], [-0.0, 2.56, 48.61], [-0.0, 0.03, 46.88], [-0.0, 2.56, 46.06], [2.19, 1.29, 45.23], [-0.0, 2.56, 43.5], [2.2, 1.29, 42.7], [0.0, 0.03, 41.86], [2.2, 1.3, 40.12], [0.01, 0.02, 39.32], [0.01, 2.56, 38.64]], "relaxed_positions_A": [[0.01, 0.0, 7.22], [2.2, 1.27, 8.93], [0.0, 2.54, 10.99], [0.0, 0.0, 13.03], [2.2, 1.27, 14.75], [0.0, 2.54, 17.76], [2.2, 3.8, 19.48], [2.2, 1.27, 21.52], [0.0, 2.54, 23.55], [2.2, 3.8, 25.27], [2.2, 1.27, 28.29], [0.0, 2.54, 30.01], [2.19, 3.81, 32.05], [2.19, 1.27, 34.09], [-0.01, 2.54, 35.78], [-0.0, 0.03, 56.8], [0.0, 2.56, 56.23], [2.2, 1.3, 55.37], [0.0, 2.56, 53.67], [2.2, 1.29, 52.83], [0.0, 0.03, 52.02], [2.2, 1.3, 50.29], [0.0, 0.03, 49.46], [0.0, 2.56, 48.64], [0.0, 0.03, 46.9], [0.0, 2.56, 46.08], [2.2, 1.3, 45.25], [0.0, 2.56, 43.52], [2.2, 1.3, 42.7], [0.0, 0.03, 41.86], [2.2, 1.3, 40.14], [0.0, 0.03, 39.28], [0.0, 2.56, 38.7]], "largest_force_eV_per_A": 0.025}, "notes_on_the_results": {"warnings": ["Spin–orbit coupling may close or invert Bi₂Te₃'s gap, so its edges may be out by a few tenths of an eV.", "The comparison with measurements had no search of the whole zone, and took every spin–orbit shift from r²SCAN, so it doesn't test how the edges of Bi₂Te₃ are found here."]}, "run_times": ["structure search with the learned potential PET-MAD and D3 (33 atoms): 98 s on 16 vCPUs (AMD EPYC).", "r²SCAN+rVV10 potentials and edges of a bulk crystal in our DFT code, 2 runs (3 to 5 atoms): 7 to 9 s each on 16 vCPUs (AMD EPYC).", "HSE06 band edges of a bulk crystal in our DFT code, 2 runs (3 to 5 atoms): 5 to 10 s each on 16 vCPUs (AMD EPYC).", "r²SCAN+rVV10 relaxation of a slab in our DFT code, 3 runs (15 to 33 atoms): 13 to 101 s each on 16 vCPUs (Intel Xeon).", "r²SCAN+rVV10 single point of a slab in our DFT code, 3 runs (15 to 33 atoms): 10 to 50 s each on 16 vCPUs (AMD EPYC, Intel Xeon).", "HSE06 band edges of Bi₂Te₃, at listed points and over the zone, in our DFT code (5 atoms): 14 s on 16 vCPUs (AMD EPYC).", "HSE06 band edges of Bi₂Te₃ over the zone, without and with spin–orbit coupling, each started from r²SCAN, in our DFT code (5 atoms): 174 s on 16 vCPUs (Intel Xeon).", "HSE06 band edges of Li₂Se, at listed points and over the zone, in our DFT code (3 atoms): 9 s on 16 vCPUs (AMD EPYC)."]}